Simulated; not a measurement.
{"reaction": "HfCpCl3 + cyclo[NHSiH2NHSiH2] → Hf(cyclo[NSiH2NHSiH2])Cl3 + CpH", "site": "cyclo[NHSiH2NHSiH2] stands for a silazane ring of two Si. The surface is silicon nitride.", "what": "Exchange. It breaks Hf–C and H–N, and makes Hf–N and H–C.", "abbreviations": {"CpH": "cyclopentadiene, C5H6", "Cp": "cyclopentadienyl, C5H5"}, "about": "In area-selective deposition, unwanted growth often starts at a few sites or flaws of the surface that should stay bare. This is one first reaction at such a site, of a precursor, a fragment of one, an inhibitor, a co-reactant or a by-product. The second reactant is a small molecule that stands for one site of a surface, and its other groups only cap the bonds that would go on into the solid. It's free in the gas, so it lacks the solid's stiffness, crowding and neighbouring sites, and a cap that bends round and binds can set a value or a trend. Each molecule is taken as a monomer, though some dimerise, as many of Al's do. The entropies and rates are those of two free molecules, so they don't give a chance of sticking to a surface. The reaction was listed by rule, so the same pair may react faster in another way, and its molecules may never have been made. A complex may be held by a cap, and needn't be the lowest. Formulas show which atoms were joined at the start, and no multiple bonds.", "method": {"program": "PySCF 2.15.1, in Gaussian basis sets with density fitting. Elements beyond Kr have scalar-relativistic core potentials, and lighter ones no relativity.", "search": "The learned potential OrbMol-v2 searched each molecule's shapes, conformers and spins. It sought the path from random guesses with the bonds half made, and by drawing the free molecules together, and followed each saddle down on both sides. Isomers of one complex are taken to interconvert freely.", "structures": "The lowest few forms of each molecule and the lowest path's saddles were relaxed in ωB97X-D3(BJ), in def2-TZVP with def2-SVP on C and H. So were that path's intermediates, and the reactants' complex and the deepest one where the potential binds them by over 34 kJ/mol, in one whole spin. That functional also gave the harmonic vibrations (by finite differences), the dipoles, the Mayer bond orders and the Hirshfeld charges, whose free atoms are spherical, spin-restricted Hartree–Fock ones.", "energies": "Single points on those structures in def2-TZVPD, with no counterpoise correction. ωB97M-V is the main method, and each molecule has the spin that is lowest in it. Open shells are unrestricted, and so is a singlet saddle, pair's complex or molecule with a partly filled d shell, where ωB97X-D3(BJ) finds that lower. Those states were tested for stability only in that functional, from which the others start. The d⁰ molecules of Cr, Ru and Os were tested too, unless a doubt says otherwise, but are taken as open shells only where all four functionals prefer that by 8 kJ/mol or more, since exact exchange favours it. Other singlet molecules are restricted and untested. r²SCAN has no exact exchange, and usually puts barriers too low. Spin–orbit coupling is left out, but for the levels of free O, OH and halogen atoms, which are from separate first-order PBE0 runs in our DFT code.", "CCSD(T)": "On restricted Hartree–Fock orbitals with a frozen core, in def2-TZVPP, plus MP2's change on going to def2-QZVPP. It isn't extrapolated to a complete basis. Transition metals' outer s and p shells, and the d shells of Ga to Br and In to I, are correlated in these valence bases with no counterpoise correction, which overbinds their saddles and complexes (by up to 26 kJ/mol, or 39%, in a few tests in MP2).", "thermal_terms": "Ideal gases at 1 bar, of rigid rotors with unscaled harmonic vibrations, each in one conformer. The entropy of modes under about 100 cm⁻¹ is damped by Grimme's formula. All the methods share these terms.", "rates": "Transition-state theory from the free reactants over each saddle, with Eckart's tunnelling. That is in series with their meeting, as hard spheres 5 Å across, and with the products' parting, by detailed balance with such a meeting (or for a single product, with its falling apart at kT/h). They're forward rates, in the limit of high pressure, with any complex in a steady state. An error of 10 kJ/mol changes one eightfold at 300 °C. The shared entropies' error can be tenfold too, and isn't in the spread."}, "known_errors": ["Against measurements on small molecules, ωB97M-V missed three of our five marks. Its reaction enthalpies are off by 7 kJ/mol on average (8%) in 27 cases with no transition metal, which passed, and by 20 (24%) in 14 with one, which missed. Its 16 rates of abstraction are off threefold on average, which passed. Its 12 other rates are off twentyfold, and their changes between like cases by 106%, which missed. The worst are its only two of transition metals: Ti(NMe2)4 with NH3 is ten million times too slow, for no known reason, and Fe(CO)4 with H2, which changes spin, 20,000 times too fast. Its 20 activation energies are off by 7 kJ/mol (42%), which missed. In that order CCSD(T), which lacks that Ti case, is off by 6%, 16%, elevenfold, eightfold and 21%. Four more cases have no calculated rate. Nearly all the rates are of silanes and germanes, and none is of Mo, W, Ru, Rh or Ir, nor of an exchange between centres, a silylation, an addition to an oxo or a transfer of O.", "In 47 random cases with a rate, most of them small, a separate search from other random starts gave one over ten times higher in 1 (2%), by 300,000 times, and over ten times lower in 2.", "DFT refines only the potential's lowest saddle for a stage, unless that fails. ", "No site's model was checked against a measurement on a surface. So a small difference between two sites may be chance."], "molecules": {"HfCpCl3": {"spin": "singlet", "reacting_bonds": ["Hf–C 2.47 Å, order 0.37; summed over that group's 5 donor atoms, 1.82"], "charges_e": ["Hf +0.56"], "dipole_D": 4.32, "symmetry_number": 1}, "cyclo[NHSiH2NHSiH2]": {"spin": "singlet", "reacting_bonds": ["H–N 1.00 Å, order 0.96"], "dipole_D": 0.0, "symmetry_number": 4}, "Hf(cyclo[NSiH2NHSiH2])Cl3": {"spin": "singlet", "reacting_bonds": ["Hf–N 1.97 Å, order 1.16"], "charges_e": ["Hf +0.70"], "dipole_D": 3.44, "symmetry_number": 1}, "CpH": {"spin": "singlet", "reacting_bonds": ["H–C 1.11 Å, order 0.92"], "dipole_D": 0.49, "symmetry_number": 2}}, "reaction_enthalpy_at_298_K_kJ_mol": {"ωB97M-V": 67.2, "PW6B95-D3(BJ)": 70.9, "PBE0-D3(BJ)": 64.8, "r²SCAN-D4": 58.9, "CCSD(T)": 62.3, "range": "12.0 kJ/mol, 19% of their mean size", "signs": "agree"}, "of_which_zero_point_kJ_mol": -4.2, "reaction_entropy_at_298_K_J_mol_K": 13.7, "ωB97M-V_reaction_free_energy_at_1_bar_kJ_mol": {"100 °C": 62.8, "200 °C": 62.4, "300 °C": 62.3, "400 °C": 62.3}, "paths": [{"whole_spin": "singlet", "tries": 128, "path": "The lowest found. A lower one may exist.", "stages": [{"saddle_between": "the reactants' complex and the products' complex, by descents on the potential, whose saddle is like this one", "imaginary_mode_cm-1": "1254i", "enthalpy_over_the_free_reactants_at_298_K_kJ_mol": {"ωB97M-V": 111.7, "PW6B95-D3(BJ)": 111.5, "PBE0-D3(BJ)": 95.5, "r²SCAN-D4": 91.4, "range": "20.3 kJ/mol, 20% of their mean size", "signs": "agree"}, "of_which_zero_point_kJ_mol": -10.1, "entropy_at_298_K_J_mol_K": -187.5, "parting": ["Hf–C 2.57 Å, order 0.39; summed over that group's 5 donor atoms, 0.61", "H–N 1.41 Å, order 0.27"], "forming": ["Hf–N 2.09 Å, order 0.83", "H–C 1.33 Å, order 0.57"], "charge_on_the_first_reactants_atoms_e": -0.02, "structure_Å": "Hf 0.00 0.00 0.00; C -0.32 -2.65 -2.56; H -0.74 -2.88 -3.54; C 1.07 -2.87 -2.18; H 1.90 -3.01 -2.87; C 1.16 -2.75 -0.81; H 2.07 -2.81 -0.21; C -0.18 -2.55 -0.28; H -0.45 -2.57 0.78; C -1.08 -2.58 -1.34; H -2.16 -2.46 -1.27; Cl 1.67 -0.50 1.59; Cl -2.22 -0.03 0.76; Cl 0.34 2.34 0.03; N 0.71 1.77 -3.68; H 0.94 2.51 -4.31; Si 1.65 0.61 -2.81; H 2.62 1.10 -1.80; H 2.32 -0.41 -3.65; N 0.15 -0.01 -2.09; H -0.14 -1.33 -2.49; Si -0.77 1.15 -3.07; H -1.62 0.43 -4.05; H -1.63 2.07 -2.29"}]}], "rates": {"°C": [100, 200, 300, 400], "log10_rate_constant_cm3_per_molecule_and_s": {"ωB97M-V": [-31.4, -28.2, -26.0, -24.5], "PW6B95-D3(BJ)": [-31.4, -28.2, -26.0, -24.5], "PBE0-D3(BJ)": [-29.2, -26.4, -24.6, -23.2], "r²SCAN-D4": [-28.6, -26.0, -24.2, -22.9], "range": [2.8, 2.2, 1.8, 1.6]}, "ωB97M-V_log10_chance_per_collision": [-21.9, -18.7, -16.6, -15.0], "ωB97M-V_limited_at_300_°C_by": "a saddle", "ωB97M-V_tunnelling_factor_at_the_highest_saddle": [3.1, 1.9, 1.6, 1.4]}, "doubts": ["Some of these results are doubtful; see the notes after them."], "notes_on_the_results": {"doubts": ["cyclo[NHSiH2NHSiH2] has an imaginary mode, of 164i cm⁻¹, which is counted as real. A lower structure may lie near."]}, "run_times": ["search over shapes, conformers and spins, with the learned potential OrbMol-v2, 4 runs (10 to 14 atoms): 20 to 55 s each on 4 vCPUs (AMD EPYC, Intel Xeon).", "ωB97X-D3(BJ) relaxations and vibrations, and single points in four functionals, in PySCF, 2 runs (10 to 14 atoms): 187 to 1,043 s each on 8 vCPUs (AMD EPYC).", "ωB97X-D3(BJ) relaxations and vibrations, and single points in four functionals, in PySCF (13 atoms): 1,030 s on 16 vCPUs (AMD EPYC).", "ωB97X-D3(BJ) relaxations and vibrations, and single points in four functionals, in PySCF (11 atoms): 154 s on 4 vCPUs (AMD EPYC).", "search for a reaction's path, with the learned potential OrbMol-v2, 2 runs (24 atoms): 740 to 868 s each on 16 vCPUs (AMD EPYC, Intel Xeon).", "ωB97X-D3(BJ) saddle search and vibrations, and single points in four functionals, in PySCF (24 atoms): 2,637 s on 16 vCPUs (AMD EPYC).", "ωB97X-D3(BJ) relaxation of a complex, its vibrations, and single points in four functionals, in PySCF (24 atoms): 4,003 s on 16 vCPUs (AMD EPYC).", "CCSD(T) in a triple-zeta basis, and MP2 in that and a quadruple-zeta one, in PySCF, 2 runs (13 to 14 atoms): 3,412 to 5,719 s each on 32 vCPUs (AMD EPYC).", "CCSD(T) in a triple-zeta basis, and MP2 in that and a quadruple-zeta one, in PySCF, 2 runs (10 to 11 atoms): 264 to 295 s each on 8 vCPUs (AMD EPYC)."]}